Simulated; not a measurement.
{"formula": "ZrSnTe3", "space_group": "Pnma", "property": "orbital make-up of the electronic states", "method": {"name": "r²SCAN+rVV10, with Löwdin's projections of the states", "program": "our DFT code", "known_error": "In our tests on 61 crystals, our DFT code and VASP agreed within 0.05 eV on a centre and 1 point on a share nine times in ten, but another choice of orbitals often changes a share by 10 to 60% of itself, and typically moves a centre by 0.1 eV, or by 0.3 for an early metal's d and 0.7 for a metal's p."}, "notes": ["Our DFT code projects the states on free atoms' orbitals, made orthogonal by Löwdin's method, and our own script averages over energy, so counts and shares are approximate.", "A shell's centre is the mean energy of the middle 80% of its filled states, over all its element's atoms, and its marks are the means around their 10% and 90% points. Its count includes its share of the bonds, so a formally empty shell has one too.", "Energies are from the valence-band top, and states are counted down to −17 eV. A shell may have gaps between its marks, so its centre is a mean and needn't be a level. Weight in a distant band can pull a mark far out, and the centre too.", "The shares of the highest filled and the lowest empty state are means over any states that are degenerate with them. Those within 0.3 eV can differ, since a flatter band nearby can outweigh that state.", "The rest of the states lies in shells that aren't named, such as most elements' outer s, or in no orbital, as between the atoms. Most metals' empty p shells aren't projected on, so their neighbours' counts and shares take in part of that weight.", "These states are calculated without spin–orbit coupling, which would split Sn 5p and Te 5p, and could mix or swap the make-up of the band edges.", "The remaining notes are on the crystal's structure and ground state.", "The ground state's band edges weren't searched for again with spin–orbit coupling, so its gap with that may be too wide. The ground state's two gaps alone don't show whether spin–orbit coupling has inverted the bands.", "With spin–orbit coupling a gap in r²SCAN+rVV10 is usually too narrow, unless the bands are inverted, so it needn't be nearer the real one than the gap without."], "caution": "The crystal's structure or ground state is in some doubt; see the notes after the results.", "structure": {"cell": {"a": 10.41, "b": 4.1, "c": 15.469}, "sites": [["Zr", "4c", 0.1569, 0.25, 0.0465], ["Sn", "4c", 0.0573, 0.25, 0.6588], ["Te", "4c", 0.0151, 0.25, 0.8857], ["Te", "4c", 0.1693, 0.25, 0.4808], ["Te", "4c", 0.2647, 0.25, 0.2197]], "relaxed_in": "r²SCAN+rVV10", "starting_structure": "a guess, made by putting other elements into a known structure and scaling its cell"}, "values": {"filled_shells": {"Zr 4d": {"electrons_per_atom": 2.8, "centre_eV": -2.73, "lower_mark_eV": null, "upper_mark_eV": -1.2}, "Sn 5s": {"electrons_per_atom": 1.8, "centre_eV": -6.04, "lower_mark_eV": -9.5, "upper_mark_eV": -1.3}, "Sn 5p": {"electrons_per_atom": 2.0, "centre_eV": null, "lower_mark_eV": null, "upper_mark_eV": -1.2}, "Te 5s": {"electrons_per_atom": 1.8, "centre_eV": -11.09, "lower_mark_eV": -11.8, "upper_mark_eV": -8.0}, "Te 5p": {"electrons_per_atom": 4.4, "centre_eV": -2.55, "lower_mark_eV": -4.6, "upper_mark_eV": -0.9}}, "shares_within_0.3_eV_of_the_valence_band_top_percent": {"Te 5p": 77, "Zr 4d": 8, "Sn 5p": 7, "Sn 5s": 6, "Te 5s": 1, "the rest": 2}, "shares_within_0.3_eV_of_the_conduction_band_bottom_percent": {"Zr 4d": 72, "Te 5p": 18, "Sn 5p": 2, "Te 5s": 2, "Sn 5s": 1, "the rest": 5}, "shares_of_the_highest_filled_state_percent": {"Te 5p": 78, "Sn 5s": 9, "Sn 5p": 8, "Zr 4d": 3, "Te 5s": 1, "the rest": 2}, "shares_of_the_lowest_empty_state_percent": {"Zr 4d": 80, "Te 5p": 12, "Te 5s": 2, "Sn 5p": 1, "the rest": 5}}, "ground_state": {"method": "r²SCAN+rVV10", "program": "our DFT code", "energy_above_hull_meV_per_atom": 22, "magnetic_order": "none"}, "notes_on_the_results": {"notes": ["Part of Sn 5p lies far down, among the s bands, which pull its lower mark down to −10.2 eV, and can pull its centre too, which comes out at −3.41 eV, so neither is given as a value.", "Part of Zr 4d lies far down, among the s bands, which pull its lower mark down to −7.5 eV, so that isn't given as a value.", "The remaining notes are on the crystal's structure and ground state.", "In r²SCAN+rVV10, a gap as narrow as this crystal's is often half the real one, or less."]}, "run_times": {"this_property": ["Our DFT code, r²SCAN+rVV10 single point with density of states (20 atoms, 63 k-points, 336-point k-mesh for the density of states): 59 s on 16 vCPUs (AMD EPYC)."]}}